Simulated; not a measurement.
{"reaction": "Ir(C2H4)Cp + NH3 → IrH(C2H4)(NH2)Cp", "what": "Oxidative addition in the gas: the metal inserts into the N–H bond of NH3.", "abbreviations": {"Cp": "cyclopentadienyl, C5H5"}, "about": "One reaction of two uncharged molecules in the gas. The first is a precursor for atomic layer or chemical vapour deposition, a fragment of one or the product of its earlier exchanges, and the other a co-reactant, etchant, by-product or radical that it may meet. Such reactions run where doses overlap, and are only analogues of those on a surface. The reaction was listed by rule, so the same pair may react faster in another way, and its molecules may never have been made. Each is taken as a monomer, though some, such as BH3 and many of Al's, dimerise. Formulas show which atoms are joined, and no multiple bonds.", "method": {"program": "PySCF 2.15.1, in Gaussian basis sets with density fitting. Elements beyond Kr have scalar-relativistic core potentials, and lighter ones no relativity.", "search": "The learned potential OrbMol-v2 searched each molecule's shapes, conformers and spins. It sought the path from random guesses with the bonds half made, and by drawing the free molecules together, and followed each saddle down on both sides. Isomers of one complex are taken to interconvert freely.", "structures": "The lowest few forms of each molecule and the lowest path's saddles were relaxed in ωB97X-D3(BJ), in def2-TZVP with def2-SVP on C and H. So were that path's intermediates, and the reactants' complex and the deepest one where the potential binds them by over 34 kJ/mol, in one whole spin. That functional also gave the harmonic vibrations (by finite differences), the dipoles, the Mayer bond orders and the Hirshfeld charges, whose free atoms are spherical, spin-restricted Hartree–Fock ones.", "energies": "Single points on those structures in def2-TZVPD, with no counterpoise correction. ωB97M-V is the main method, and each molecule has the spin that is lowest in it. Open shells are unrestricted, and so is a singlet saddle, pair's complex or molecule with a partly filled d shell, where ωB97X-D3(BJ) finds that lower. Those states were tested for stability only in that functional, from which the others start. The d⁰ molecules of Cr, Ru and Os were tested too, unless a doubt says otherwise, but are taken as open shells only where all four functionals prefer that by 8 kJ/mol or more, since exact exchange favours it. Other singlet molecules are restricted and untested. r²SCAN has no exact exchange, and usually puts barriers too low. Spin–orbit coupling is left out, but for the levels of free O, OH and halogen atoms, which are from separate first-order PBE0 runs in our DFT code.", "CCSD(T)": "On restricted Hartree–Fock orbitals with a frozen core, in def2-TZVPP, plus MP2's change on going to def2-QZVPP. It isn't extrapolated to a complete basis. Transition metals' outer s and p shells, and the d shells of Ga to Br and In to I, are correlated in these valence bases with no counterpoise correction, which overbinds their saddles and complexes (by up to 26 kJ/mol, or 39%, in a few tests in MP2).", "thermal_terms": "Ideal gases at 1 bar, of rigid rotors with unscaled harmonic vibrations, each in one conformer. The entropy of modes under about 100 cm⁻¹ is damped by Grimme's formula. All the methods share these terms.", "rates": "Transition-state theory from the free reactants over each saddle, with Eckart's tunnelling. That is in series with their meeting, as hard spheres 5 Å across, and with the products' parting, by detailed balance with such a meeting (or for a single product, with its falling apart at kT/h). They're forward rates, in the limit of high pressure, with any complex in a steady state. An error of 10 kJ/mol changes one eightfold at 300 °C. The shared entropies' error can be tenfold too, and isn't in the spread."}, "known_errors": ["Against measurements on small molecules, ωB97M-V missed three of our five marks. Its reaction enthalpies are off by 7 kJ/mol on average (8%) in 27 cases with no transition metal, which passed, and by 20 (24%) in 14 with one, which missed. Its 16 rates of abstraction are off threefold on average, which passed. Its 12 other rates are off twentyfold, and their changes between like cases by 106%, which missed. The worst are its only two of transition metals: Ti(NMe2)4 with NH3 is ten million times too slow, for no known reason, and Fe(CO)4 with H2, which changes spin, 20,000 times too fast. Its 20 activation energies are off by 7 kJ/mol (42%), which missed. In that order CCSD(T), which lacks that Ti case, is off by 6%, 16%, elevenfold, eightfold and 21%. Four more cases have no calculated rate. Nearly all the rates are of silanes and germanes, and none is of Mo, W, Ru, Rh or Ir, nor of an exchange between centres, a silylation, an addition to an oxo or a transfer of O.", "In 47 random cases with a rate, most of them small, a separate search from other random starts gave one over ten times higher in 1 (2%), by 300,000 times, and over ten times lower in 2.", "DFT refines only the potential's lowest saddle for a stage, unless that fails. "], "molecules": {"Ir(C2H4)Cp": {"spin": "singlet", "charges_e": ["Ir +0.16"], "dipole_D": 1.53, "symmetry_number": 1}, "NH3": {"spin": "singlet", "reacting_bonds": ["N–H 1.01 Å, order 1.00"], "charges_e": ["N -0.33"], "dipole_D": 1.7, "symmetry_number": 3}, "IrH(C2H4)(NH2)Cp": {"spin": "singlet", "reacting_bonds": ["Ir–N 2.07 Å, order 0.88", "Ir–H 1.57 Å, order 0.85"], "charges_e": ["Ir +0.21"], "dipole_D": 3.45, "symmetry_number": 1}}, "the_parted_bond_in_the_product": "N–H 2.32 Å, order 0.03", "reaction_enthalpy_at_298_K_kJ_mol": {"ωB97M-V": -74.0, "PW6B95-D3(BJ)": -61.7, "PBE0-D3(BJ)": -70.7, "r²SCAN-D4": -82.2, "CCSD(T)": -79.5, "range": "20.5 kJ/mol, 28% of their mean size", "signs": "agree"}, "of_which_zero_point_kJ_mol": 9.3, "reaction_entropy_at_298_K_J_mol_K": -156.9, "ωB97M-V_reaction_free_energy_at_1_bar_kJ_mol": {"100 °C": -15.5, "200 °C": 0.0, "300 °C": 15.4, "400 °C": 30.5}, "paths": [{"whole_spin": "singlet", "tries": 208, "path": "The lowest found. A lower one may exist.", "stages": [{"saddle_between": "the reactants' complex and the product, by descents on the potential, whose saddle is like this one", "imaginary_mode_cm-1": "1223i", "enthalpy_over_the_free_reactants_at_298_K_kJ_mol": {"ωB97M-V": -6.6, "PW6B95-D3(BJ)": 0.8, "PBE0-D3(BJ)": -12.0, "r²SCAN-D4": -21.2, "CCSD(T)": -13.2, "range": "22.0 kJ/mol, 204% of their mean size", "signs": "too near zero to tell"}, "of_which_zero_point_kJ_mol": 1.3, "entropy_at_298_K_J_mol_K": -155.8, "parting": ["N–H 1.43 Å, order 0.27"], "forming": ["Ir–N 2.12 Å, order 0.64", "Ir–H 1.61 Å, order 0.64"], "charge_on_the_first_reactants_atoms_e": 0.05, "structure_Å": "Ir 0.00 0.00 0.00; C -0.08 0.12 -2.09; H -0.58 -0.72 -2.58; H 0.89 0.37 -2.55; C -0.88 1.16 -1.51; H -1.97 1.10 -1.57; H -0.50 2.19 -1.51; C 2.04 -0.18 0.77; H 2.81 -0.78 0.29; C 1.75 1.21 0.51; H 2.28 1.84 -0.20; C 0.76 1.64 1.46; H 0.33 2.65 1.53; C 0.37 0.53 2.22; H -0.41 0.52 2.99; C 1.14 -0.61 1.80; H 1.11 -1.61 2.24; N -1.78 -1.16 -0.05; H -0.45 -1.48 -0.46; H -2.49 -0.63 -0.53; H -2.07 -1.34 0.90"}], "lowest_complexes_found": [{"what": "the reactants' complex", "enthalpy_over_the_free_reactants_at_298_K_kJ_mol": {"ωB97M-V": -123.0, "PW6B95-D3(BJ)": -111.9, "PBE0-D3(BJ)": -119.7, "r²SCAN-D4": -115.9, "range": "11.1 kJ/mol, 9% of their mean size", "signs": "agree"}, "entropy_at_298_K_J_mol_K": -153.3, "parting": ["N–H 1.02 Å, order 0.96"], "forming": ["Ir–N 2.14 Å, order 0.49", "Ir–H 2.67 Å, order 0.00"], "charge_on_the_first_reactants_atoms_e": -0.27}]}], "rates": {"°C": [100, 200, 300, 400], "log10_rate_constant_cm3_per_molecule_and_s": {"ωB97M-V": [-13.6, -13.6, -13.5, -13.5], "PW6B95-D3(BJ)": [-14.4, -14.2, -14.1, -13.9], "PBE0-D3(BJ)": [-12.9, -13.0, -13.0, -13.0], "r²SCAN-D4": [-11.6, -12.0, -12.2, -12.3], "CCSD(T)": [-12.7, -12.9, -12.9, -12.9], "range": [2.8, 2.2, 1.9, 1.6]}, "ωB97M-V_log10_chance_per_collision": [-4.4, -4.4, -4.4, -4.3], "ωB97M-V_limited_at_300_°C_by": "a saddle", "ωB97M-V_tunnelling_factor_at_the_highest_saddle": [1.0, 1.0, 1.0, 1.0]}, "doubts": ["A single product has to lose its energy in collisions, so at a reactor's low pressure the rate can be far lower, or the product may fall apart in another way.", "Some of these results are doubtful; see the notes after them."], "notes_on_the_results": {"doubts": ["Its highest saddle lies below the free reactants in electronic energy, where transition-state theory overstates the rate. No barrier was sought on the way into the complex before it."]}, "run_times": ["search over shapes, conformers and spins, with the learned potential OrbMol-v2, 3 runs (4 to 21 atoms): 12 to 183 s each on 4 vCPUs (AMD EPYC).", "ωB97X-D3(BJ) relaxations and vibrations, and single points in four functionals, in PySCF, 2 runs (17 to 21 atoms): 1,036 to 2,671 s each on 8 vCPUs (AMD EPYC).", "ωB97X-D3(BJ) relaxations and vibrations, and single points in four functionals, in PySCF (4 atoms): 16 s on 4 vCPUs (AMD EPYC).", "search for a reaction's path, with the learned potential OrbMol-v2, 2 runs (21 atoms): 870 to 961 s each on 16 vCPUs (AMD EPYC).", "ωB97X-D3(BJ) saddle search and vibrations, and single points in four functionals, in PySCF (21 atoms): 1,719 s on 8 vCPUs (AMD EPYC).", "ωB97X-D3(BJ) relaxation of a complex, its vibrations, and single points in four functionals, in PySCF (21 atoms): 2,328 s on 8 vCPUs (AMD EPYC).", "CCSD(T) in a triple-zeta basis, and MP2 in that and a quadruple-zeta one, in PySCF, 3 runs (17 to 21 atoms): 3,228 to 6,628 s each on 32 vCPUs (AMD EPYC).", "CCSD(T) in a triple-zeta basis, and MP2 in that and a quadruple-zeta one, in PySCF (4 atoms): 8 s on 4 vCPUs (AMD EPYC)."]}